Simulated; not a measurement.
{"formula": "LaGa3", "space_group": "C2/m", "property": "plasma frequency and Fermi velocity", "method": {"name": "r²SCAN", "program": "The DFT code and BoltzTraP2 26.3.1", "known_error": "In our tests on 28 metals, its plasma frequencies missed the measured ones by 13% in the median and were mostly too high, most of all in the magnets Fe and FeSn, at 1.7 and 2.6 times the measured."}, "notes": ["BoltzTraP2 interpolated the bands from 7591 irreducible k-points. The sums over the Fermi surface are at 300 K, without spin–orbit coupling. The plasma frequency is Drude's, unscreened. All electrons are taken to have one mean free path λ, which isn't calculated. Correlations that make electrons heavier are left out."], "values": {"plasma_frequency_eV": 2.65, "rms_fermi_velocity_1e5_m_per_s": 5.5, "resistivity_times_mean_free_path_1e-16_ohm_m2": 42.3, "lowest_plasma_frequency_eV": 1.99, "highest_plasma_frequency_eV": 3.02, "resistivity_times_mean_free_path_along_best_axis_1e-16_ohm_m2": 34.5, "resistivity_times_mean_free_path_along_worst_axis_1e-16_ohm_m2": 66.5}, "structure": {"cell": {"a": 11.51, "b": 4.279, "c": 7.29, "beta": 106.34}, "sites": [["La", "4i", 0.1083, 0, 0.2907], ["Ga", "4i", 0.1854, 0, 0.8044], ["Ga", "4i", 0.3941, 0, 0.3977], ["Ga", "4i", 0.3991, 0, 0.042]], "relaxed_in": "r²SCAN", "starting_structure": "a guess, made by putting other elements into another crystal's structure, and relaxing or resizing it with learned potentials"}, "ground_state": {"method": "r²SCAN", "program": "dft", "energy_above_hull_meV_per_atom": 0, "magnetic_order": "none"}, "notes_on_the_results": {"notes": ["The plasma frequency is 3.02 eV along b, 2.82 at 14° from c and 1.99 at 14° from the normal to the bc plane, with a root mean square of 2.65. On their own k-mesh, these sums have 0.19 states per eV and atom at the Fermi level.", "The resistivity times λ is 34.5 × 10⁻¹⁶ Ω m² along b, 37.2 at 14° from c and 66.5 at 14° from the normal to the bc plane, with a harmonic mean of 42.3."]}, "run_times": {"this_property": ["r²SCAN single point with band energies, 11 runs (8 atoms, 288 k-points): from 9 s (bands at 137 k-points) to 53 s (bands at 2,658 k-points) on 16 vCPUs (AMD EPYC), summing to 5.0 min.", "BoltzTraP2, band interpolation and Boltzmann transport, 4 runs (8 atoms, 4 bands): from 4 s (137 irreducible k-points) to 42 s (2,658 irreducible k-points) on 4 vCPUs (AMD EPYC), summing to 58 s.", "BoltzTraP2, band interpolation and Boltzmann transport (8 atoms, 4 bands, 7,591 irreducible k-points): 5.0 min on 32 vCPUs (AMD EPYC).", "Together these used 4.1 vCPU-hours."]}}